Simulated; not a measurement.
{"series": "Core-level shifts of the host's atoms around a guest on a site of B next to As on a site of B in zinc-blende BAs", "what_changes": "the guest and the charge, and with them at times the shape or the kind of site", "about": "These values are gathered from the members' own records, and the series may have further members that aren't given here. A pair of members is compared in the methods that have both. The methods disagree on it if two put it in opposite orders, each by more than any stated margin, and it's otherwise too close to tell if one is within that margin. Signs are counted likewise. A percentage is null where the mean size is within the margin. Agreement between methods doesn't show that they're right.", "quantities": [{"quantity": "the As 3d shift of any As that is bonded to H, or else of the defect's own As, or else of the one whose bonds it changes most, or if our count of bonds finds none, of the one within 5.5 Å that has the largest initial-state shift, against its own site in the perfect crystal (or, if it's on none, the mean of the sites), in eV", "methods_and_checks": ["Each is a ΔSCF shift in VASP, with a whole core hole, on r²SCAN's structure in a cell of 216 sites, and is positive for a higher binding energy. A small v is a vacancy. This method missed its lab check: r²SCAN's shifts of hosts' atoms were a mean 56% off those measured for the same bonds at surfaces, at interfaces and in films, mostly too large at charged defects and too small at neutral ones, and its shifts of guests were 89% off. That of Si–H in silicon had the wrong sign, and no metal's line was checked. This PAW file for As freezes the shallow 3d shell that holds the hole, which can put its shifts off, above all beside O or F. With one k-point, atoms that should be alike beside a deep defect in silicon can differ in their places and shifts, and the most shifted of them is the one given. This host has shown the same error."], "members": [{"member": "As_B–Be_B(+1)", "note": "The As is part of the defect itself, on no site of As's own or sharing one, and has 4 As at 2.34 to 2.36 Å.", "r²SCAN": 1.31, "HSE06": 1.37, "PBEsol": 1.19}, {"member": "As_B–Be_B(-1)", "note": "The As is part of the defect itself, on no site of As's own or sharing one, and has 4 As at 2.38 to 2.43 Å. With the hole the far atoms feel only part of the charge that they do of a hole in the perfect crystal (74% in PBEsol). So some charge may have fallen towards that hole, or another final state may lie close by, and this shift is less sure.", "r²SCAN": -0.68, "HSE06": -0.67, "PBEsol": -0.66}, {"member": "As_B–Si_B(-1)", "note": "The As is part of the defect itself, on no site of As's own or sharing one, and has 4 As at 2.38 to 2.72 Å and 1 Si at 2.52 Å.", "r²SCAN": -1.42, "HSE06": -1.44, "PBEsol": -1.31}], "agreement": {"margin": 0.1, "all methods": {"on_each_member's_sign": {"agree": 3, "disagree": 0}, "on_each_pair's_order": {"agree": 3, "disagree": 0}}, "HSE06 against r²SCAN": {"on_each_member's_sign": {"agree": 3, "disagree": 0}, "on_each_pair's_order": {"agree": 3, "disagree": 0}, "mean_difference": 0.0167, "mean_absolute_difference_as_percent_of_the_mean_size": 2.6, "mean_absolute_difference_in_changes_between_members_as_percent_of_their_mean_size": 2.9}, "PBEsol against r²SCAN": {"on_each_member's_sign": {"agree": 3, "disagree": 0}, "on_each_pair's_order": {"agree": 3, "disagree": 0}, "mean_difference": 0.00333, "mean_absolute_difference_as_percent_of_the_mean_size": 7.3, "mean_absolute_difference_in_changes_between_members_as_percent_of_their_mean_size": 8.4}}}]}